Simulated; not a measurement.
{"step": "CH3CH2CHC* → CH3CHCHC* + H*", "face": "TiSi(210)", "method": "r²SCAN+rVV10 single points in two plane-wave PAW programs, our DFT code and VASP 6.6.1 (at 600 eV, mostly on its GW or hard potentials, with real-space projectors and from a rough start in RPBE), on a saddle and the minima on its two sides, as rev-vdW-DF2 made them from a learned potential's path. They share the slab of 64 atoms, the k-mesh and the smearing. Both values are without spin, so that they can be compared. rev-vdW-DF2 found no moment at the saddle, though r²SCAN may have a lower, magnetic state. The minima needn't be the lowest states of the reactants and products, and a star marks what is adsorbed. This tests the programs, and says nothing of the functional's own error.", "bonded": {"before": "C to 1 Si and 2 Ti; C to 1 Ti (×2); H to 1 Ti", "top": "C to 1 Si and 2 Ti; C to 1 Ti (×2); H to 1 Si and 1 Ti", "after": "C to 1 Si and 2 Ti; C to 1 Ti (×2); H to 1 Si and 1 Ti"}, "top_above_the_minimum_before_it_eV": {"our DFT code": 0.362, "VASP": 0.361, "difference": "0.001 eV, 0.3% of their mean size"}, "top_above_the_minimum_after_it_eV": {"our DFT code": 0.037, "VASP": 0.038, "difference": "0.001 eV, of values near zero"}, "run_times": ["r²SCAN+rVV10 single point on a slab in our DFT code, with a search for lower electronic states, 3 runs (74 atoms): 82 to 168 s each on 16 vCPUs (AMD EPYC, Intel Xeon)."]}